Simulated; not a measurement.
{"material": "Fm-3m Mg₂Ge(111) on R-3c Fe₂O₃(0001)", "family": "junctions of semiconductors and insulators", "design": {"substrate": "Fe2O3", "film": "Mg2Ge", "fit": 1}, "method": "One abrupt interface between two stoichiometric slabs in vacuum, at 0 K, with the film strained to the substrate. Indices are on the axes of each space group's standard setting. Each crystal was relaxed beforehand in r²SCAN+rVV10 in VASP. The learned potential PET-MAD ranked its faces and endings, and with D3 chose the arrangement, and but for magnetic metals and some other magnets set the film's thinning and inner displacements and each slab's far face, which DFT holds as they are. r²SCAN+rVV10 in our DFT code (PAW, 480 eV, dipole correction) relaxed up to 6 Å on each side of the interface, and the same atoms of each slab alone, for up to three pairs of endings. The values are those of the pair with the highest work of separation less the cost of its two cuts, which is the potential's less what the bare slabs gain in DFT. Band edges are those of the unstrained bulk crystals in HSE06, plus any spin–orbit shift from r²SCAN in VASP, lined up by the atoms' potentials in each slab's middle, and followed to the interface along any field there.", "check_against_measurements": {"summary": "The valence offsets were compared with published measurements on 103 pairs, whatever face was measured, and the conduction offsets on 40, many of them derived from measured gaps. They were 0.91 and 0.93 eV off (root mean square). Half of the valence offsets were within 0.38 eV, but 19 missed by over 1 eV, and the worst by 3.9 eV. Sorted afterwards, those with a face that is said to be made neutral by a partly filled plane, or with a warning of a field, did no better than predicting no change, and those with a gap of over 6 eV were about 1.2 eV off. The work and the dipole are unchecked. About a fifth of the library was added after this comparison: most of its magnets, ordered alloys and semimetals, every crystal of over 24 atoms, and those with Pr, Nd or a noble gas.", "properties": {"valence offset": {"bar": "missed, with a mean error in a change of 0.92 eV, against a bar of 0.35 and 1.76 for predicting no change", "least_change_taken_as_resolved": "0.95 eV"}, "conduction offset": {"bar": "missed, with a mean error in a change of 0.70 eV, against a bar of 0.35 and 1.42 for predicting no change", "least_change_taken_as_resolved": "0.95 eV"}}}, "known_limit": "Our DFT code often warns that a k-mesh, which is shifted off Γ, lacks the crystal's symmetry. For 107 bulk crystals with that warning, the HSE06 gaps were within 0.1 eV of VASP's. Its effect on the slabs is untested.", "warnings": ["HSE06 can miss a magnet's gap by over 1 eV. It makes those of iron(III)'s and chromium(III)'s oxides too wide, and those of manganese(II)'s compounds too narrow.", "Nothing tests how far the two crystals would react in time, or whether this interface could be grown. Other faces, endings or oxygen contents can give very different values."], "caution": "Some of these results are doubtful; see the notes after them.", "substrate": {"formula": "Fe2O3", "space_group": "R-3c", "lattice_lengths_A": [4.993, 4.993, 13.698], "face": "(0001)", "cells_in_the_ending": 1, "outer_planes_before_relaxing": "Fe, O₃ at 0.8 Å, Fe at 1.7 Å, Fe at 2.3 Å", "on_the_relaxed_bare_face": "each element's outermost atom lies at a depth of 0.0 Å for Fe and 0.3 Å for O", "space_group_note": "The group is that without the spins. The cell was relaxed in a magnetic order of lower symmetry.", "hse06_gap_eV": 3.44, "r2scan_rvv10_gap_without_spin_orbit_coupling_eV": 1.54, "spin_orbit_coupling_included": false, "bare_ionisation_energy_eV": 5.93, "bare_electron_affinity_eV": 2.49}, "film": {"formula": "Mg2Ge", "space_group": "Fm-3m", "lattice_lengths_A": [6.343, 6.343, 6.343], "face": "(111)", "cells_in_the_ending": 1, "outer_planes_before_relaxing": "Mg, Ge at 0.9 Å, Mg at 1.8 Å", "on_the_relaxed_bare_face": "each element's outermost atom lies at a depth of 0.0 Å for Mg and 0.8 Å for Ge", "note": "The lattice lengths are the unstrained crystal's, and the bare levels the strained film's.", "hse06_gap_eV": 0.42, "r2scan_rvv10_gap_without_spin_orbit_coupling_eV": 0.39, "spin_orbit_coupling_included": true, "bare_ionisation_energy_eV": 2.96, "bare_electron_affinity_eV": 2.54}, "fit": "4 cells of Mg₂Ge(111) on 3 of Fe₂O₃(0001), with [1-10] along [10-10], in 64.8 Å² and 234 atoms; the film is strained by −3.6% and −3.6% in the plane and +1.9% along its normal", "values": {"valence_offset_eV": 2.54, "conduction_offset_eV": -0.48, "work_of_separation_J_per_m2": 2.34, "shortest_distance_across_A": 1.95, "interface_dipole_eV": -0.43, "alignment": "straddling (type I), with the lower conduction edge in Mg₂Ge and the higher valence edge in Mg₂Ge"}, "standard_errors": {"valence_offset_eV": 0.2, "conduction_offset_eV": 0.2, "interface_dipole_eV": 0.2}, "definitions": {"valence_offset_eV": "The film's valence edge less the substrate's.", "conduction_offset_eV": "The film's conduction edge less the substrate's.", "work_of_separation_J_per_m2": "The energy to part the interface into two relaxed slabs, with the film still strained.", "shortest_distance_across_A": "The shortest distance between an atom of the substrate and one of the film.", "interface_dipole_eV": "How far joining raises the film's levels against the substrate's, from where a common vacuum level puts them.", "standard_errors": "Rough allowances for tied endings, a field in a slab, charge in r²SCAN's bands or a semimetal's gap on the k-mesh. They aren't statistical, and leave out the method's own error."}, "search": ["the learned potential PET-MAD, with D3's dispersion, relaxed 32 placings, and has a work of separation of 2.09 J/m² for this one", "Fe₂O₃ ends, before relaxing and in one cell of its face, in Fe, O₃ at 0.8 Å, Fe at 1.7 Å, Fe at 2.3 Å", "Mg₂Ge ends, before relaxing and in one cell of its face, in Mg, Ge at 0.9 Å, Mg at 1.8 Å", "the potential has no spin, and was given Ga in place of Fe"], "other_endings": [], "bonding": "shortest distance across 1.95 Å (Mg–O, the film's atom first); contacts within 1.17 times their covalent radii and 0.7 Å of both atoms' shortest: Mg–O 18.5 per nm² at 1.95–2.18 Å, Ge–Fe 4.6 per nm² at 2.52–2.58 Å, Mg–Fe 1.5 per nm² at 2.73 Å", "magnetism": ["bulk Fe₂O₃ is antiferromagnetic, with 3.9 µB on Fe, which came lowest from 10 collinear starts in VASP's r²SCAN before it was relaxed, by 102 meV for each magnetic atom; longer and non-collinear orders weren't tried, and the real crystal's may differ", "in our DFT code's spheres, which differ from VASP's, its magnetic atoms nearest the interface have 3.3 to 3.4 µB on Fe, against 3.3 µB on Fe at the bare face; inside the slab they have 3.7 µB on Fe", "Fe₂O₃'s cells are counted as magnetic ones, and its slab's moments needn't cancel", "with spins started as in the bulk, the joined cell has 0.9 µB, and its parts 0.0"], "moments_of_the_structures_atoms_bohr_magnetons": [3.32, -0.02, -0.02, -0.02, -3.63, -3.76, 0.04, 0.04, 0.04, 3.68, 3.69, -0.0, -0.0, -0.0, -3.68, -3.69, 0.01, 0.01, 0.01, 3.69, 3.69, -0.01, -0.01, -0.01, -3.69, -3.69, 0.01, 0.01, 0.01, 3.69, 3.69, -0.0, -0.01, -0.01, -3.69, -3.69, 0.01, 0.01, 0.01, 3.68, 3.67, 0.04, 0.02, 0.0, -3.47, -3.68, -0.03, 0.04, -0.02, 3.35, 3.32, -0.02, -0.02, -0.02, -3.63, -3.76, 0.04, 0.04, 0.04, 3.68, 3.69, -0.0, -0.0, -0.0, -3.68, -3.69, 0.01, 0.01, 0.01, 3.69, 3.69, -0.01, -0.01, -0.01, -3.69, -3.69, 0.01, 0.01, 0.01, 3.69, 3.69, -0.01, -0.01, -0.0, -3.69, -3.69, 0.01, -0.0, 0.01, 3.66, 3.68, -0.02, -0.02, 0.02, -3.64, -3.51, 0.06, -0.04, -0.02, 3.37, 3.32, -0.02, -0.02, -0.02, -3.63, -3.76, 0.04, 0.04, 0.04, 3.68, 3.69, -0.0, -0.0, -0.0, -3.68, -3.69, 0.01, 0.0, 0.01, 3.69, 3.69, -0.01, -0.01, -0.01, -3.69, -3.69, 0.01, 0.01, 0.01, 3.69, 3.69, -0.01, -0.01, -0.01, -3.69, -3.69, 0.01, 0.01, 0.0, 3.67, 3.67, -0.01, -0.04, -0.04, -3.62, -3.7, -0.04, -0.04, 0.04, 3.34, 0.0, 0.0, 0.0, 0.0, 0.0, 0.0, 0.0, 0.0, 0.0, 0.0, 0.0, 0.0, 0.0, 0.0, 0.0, 0.0, 0.01, 0.01, 0.02, 0.06, -0.0, 0.0, 0.0, 0.0, 0.0, 0.0, 0.0, 0.0, 0.0, 0.0, 0.0, 0.0, 0.0, 0.0, 0.0, 0.0, 0.0, 0.01, 0.01, 0.04, 0.08, -0.0, 0.0, 0.0, 0.0, 0.0, 0.0, 0.0, 0.0, 0.0, 0.0, 0.0, 0.0, 0.0, 0.0, 0.0, 0.0, 0.0, 0.01, 0.0, 0.02, 0.07, -0.0, 0.0, 0.0, 0.0, 0.0, 0.0, 0.0, 0.0, 0.0, 0.0, 0.0, 0.0, 0.0, 0.0, 0.0, 0.0, 0.0, 0.02, 0.01, 0.02, 0.06, 0.0], "structure": {"cell_A": [[0.0, 8.647, 0.0], [-7.489, -4.324, 0.0], [0.0, 0.0, 60.48]], "symbols": "Fe O O O Fe Fe O O O Fe Fe O O O Fe Fe O O O Fe Fe O O O Fe Fe O O O Fe Fe O O O Fe Fe O O O Fe Fe O O O Fe Fe O O O Fe Fe O O O Fe Fe O O O Fe Fe O O O Fe Fe O O O Fe Fe O O O Fe Fe O O O Fe Fe O O O Fe Fe O O O Fe Fe O O O Fe Fe O O O Fe Fe O O O Fe Fe O O O Fe Fe O O O Fe Fe O O O Fe Fe O O O Fe Fe O O O Fe Fe O O O Fe Fe O O O Fe Fe O O O Fe Fe O O O Fe Mg Ge Mg Mg Ge Mg Mg Ge Mg Mg Ge Mg Mg Ge Mg Mg Ge Mg Mg Ge Mg Mg Ge Mg Mg Ge Mg Mg Ge Mg Mg Ge Mg Mg Ge Mg Mg Ge Mg Mg Ge Mg Mg Ge Mg Mg Ge Mg Mg Ge Mg Mg Ge Mg Mg Ge Mg Mg Ge Mg Mg Ge Mg Mg Ge Mg Mg Ge Mg Mg Ge Mg Mg Ge Mg Mg Ge Mg Mg Ge Mg Mg Ge Mg", "substrate_atoms": 150, "positions_from_the_learned_potential_A": [[-4.99, 0.0, 6.87], [-1.67, 2.76, 7.0], [-4.05, 1.5, 7.0], [-1.77, 0.06, 7.0], [-4.99, 2.88, 7.88], [-2.5, 1.44, 8.24], [-5.77, 1.54, 9.23], [-3.45, 2.88, 9.23], [-5.76, 4.22, 9.23], [-2.5, 4.32, 10.1], [-4.99, 2.88, 10.64], [-4.23, 1.33, 11.48], [-1.53, 0.0, 11.48], [-6.72, 3.0, 11.48], [-2.5, 1.44, 12.31], [-4.99, 0.0, 12.93], [-3.26, 0.11, 13.76], [-0.96, 1.44, 13.76], [-3.26, 2.77, 13.76], [-4.99, 2.88, 14.6], [-2.5, 1.44, 15.21], [-4.23, 4.21, 16.04], [-6.53, 2.88, 16.04], [-4.23, 1.55, 16.04], [-2.5, 4.32, 16.88], [-4.99, 2.88, 17.49], [-3.26, 3.0, 18.33], [-3.46, 0.0, 18.33], [-5.76, 1.33, 18.33], [-2.5, 1.44, 19.16], [-4.99, 0.0, 19.77], [-1.73, 2.77, 20.61], [-4.03, 1.44, 20.61], [-1.73, 0.11, 20.61], [-4.99, 2.88, 21.45], [-2.5, 1.44, 22.06], [-5.76, 1.55, 22.89], [-3.46, 2.88, 22.89], [-5.76, 4.21, 22.89], [-2.5, 4.32, 23.67], [-5.0, 2.9, 24.26], [-4.28, 1.33, 25.08], [-1.51, 0.01, 25.16], [-6.74, 3.0, 25.16], [-2.58, 1.44, 25.89], [-4.99, 0.0, 26.46], [-3.29, 0.23, 27.3], [-0.85, 1.36, 27.62], [-3.39, 2.81, 27.35], [-5.12, 2.75, 28.19], [-7.49, -4.32, 6.87], [-4.16, -1.56, 7.0], [-6.55, -2.82, 7.0], [-4.26, 4.39, 7.0], [-7.49, -1.44, 7.88], [-4.99, -2.88, 8.24], [-0.77, 1.54, 9.23], [-5.94, -1.44, 9.23], [-0.77, 4.22, 9.23], [-4.99, -0.0, 10.1], [-0.0, 2.88, 10.64], [-6.72, -3.0, 11.48], [-4.03, 4.32, 11.48], [-1.73, 3.0, 11.48], [-4.99, -2.88, 12.31], [-7.49, -4.32, 12.93], [-5.76, 4.44, 13.76], [-3.46, 5.76, 13.76], [-5.76, -1.55, 13.76], [-0.0, 2.88, 14.6], [-4.99, -2.88, 15.21], [-6.72, -0.11, 16.04], [-1.53, 2.88, 16.04], [-6.72, -2.77, 16.04], [-4.99, -0.0, 16.88], [-7.49, -1.44, 17.49], [-5.76, -1.33, 18.33], [-5.95, 4.32, 18.33], [-0.77, 1.33, 18.33], [-4.99, -2.88, 19.16], [-7.49, -4.32, 19.77], [-4.23, -1.55, 20.61], [-6.53, -2.88, 20.61], [-4.23, 4.44, 20.61], [-0.0, 2.88, 21.45], [-4.99, -2.88, 22.06], [-0.77, 1.55, 22.89], [-5.95, -1.44, 22.89], [-0.77, 4.21, 22.89], [-4.99, 0.0, 23.65], [-0.02, 2.87, 24.26], [-6.72, -3.02, 25.16], [-4.04, 4.35, 25.16], [-1.75, 2.98, 25.16], [-4.95, -2.81, 25.88], [-7.49, 4.32, 26.47], [-5.89, 4.37, 27.63], [-3.36, 5.85, 27.34], [-5.64, -1.59, 27.3], [-7.31, -1.48, 28.18], [-2.5, 4.32, 6.87], [-6.66, 2.76, 7.0], [-1.56, 5.82, 7.0], [-6.76, 0.06, 7.0], [-2.5, 7.21, 7.88], [-0.0, 5.76, 8.24], [-3.27, 5.87, 9.23], [-0.95, 7.2, 9.23], [-3.27, -0.1, 9.23], [-0.0, 8.65, 10.1], [-2.5, -1.44, 10.64], [-1.73, 5.65, 11.48], [-6.53, 0.0, 11.48], [-4.23, -1.33, 11.48], [-0.0, 5.76, 12.31], [-2.5, 4.32, 12.93], [-0.77, 4.44, 13.76], [-5.95, 1.44, 13.76], [-0.77, 7.09, 13.76], [-2.5, -1.44, 14.6], [-7.49, 1.44, 15.21], [-1.73, -0.11, 16.04], [-4.03, -1.44, 16.04], [-1.73, 5.88, 16.04], [-0.0, -0.0, 16.88], [-2.5, -1.44, 17.49], [-0.77, 7.32, 18.33], [-0.96, 4.32, 18.33], [-3.26, 5.65, 18.33], [-0.0, 5.76, 19.16], [-2.5, 4.32, 19.77], [-6.72, 2.77, 20.61], [-1.53, 5.76, 20.61], [-6.72, 0.11, 20.61], [-2.5, -1.44, 21.45], [-7.49, 1.44, 22.06], [-3.26, 5.88, 22.89], [-0.96, 7.21, 22.89], [-3.26, -0.11, 22.89], [-0.0, 0.0, 23.66], [-2.47, 7.2, 24.26], [-1.71, 5.64, 25.16], [-6.5, -0.05, 25.09], [-4.19, -1.28, 25.08], [-7.45, 1.37, 25.9], [-2.5, 4.32, 26.54], [-0.75, 4.31, 27.34], [-6.04, 1.35, 27.31], [-0.75, 7.22, 27.61], [-2.54, -1.27, 28.18], [-4.98, 4.33, 53.61], [-6.23, 2.16, 52.81], [-3.73, 2.16, 51.79], [-6.23, 2.16, 49.99], [-3.74, 2.16, 49.02], [-4.98, 4.33, 48.09], [-3.74, 2.16, 46.25], [-4.98, 4.33, 45.3], [-6.23, 2.16, 44.35], [-4.99, 4.33, 42.52], [-6.23, 2.16, 41.57], [-3.74, 2.16, 40.62], [-6.23, 2.16, 38.78], [-3.74, 2.16, 37.84], [-4.98, 4.33, 36.89], [-3.74, 2.16, 35.05], [-4.99, 4.38, 34.12], [-6.14, 2.2, 33.17], [-4.9, 4.47, 31.36], [-6.05, 2.3, 30.47], [-2.55, 1.7, 28.73], [-4.98, 0.0, 53.61], [-6.23, -2.16, 52.81], [-3.73, 6.49, 51.79], [-6.23, -2.16, 49.99], [-3.74, 6.49, 49.02], [-4.98, 0.0, 48.09], [-3.74, 6.49, 46.25], [-4.98, 0.0, 45.3], [-6.23, -2.16, 44.35], [-4.99, 0.0, 42.52], [-6.23, -2.16, 41.57], [-3.74, 6.49, 40.62], [-6.23, -2.16, 38.78], [-3.74, 6.49, 37.84], [-4.98, 0.0, 36.89], [-3.74, 6.49, 35.05], [-4.99, 0.0, 34.1], [-6.31, -2.09, 33.16], [-4.98, 0.01, 31.09], [-6.44, -2.05, 30.47], [-4.74, 5.69, 28.72], [-1.24, 6.49, 53.61], [-2.49, 4.32, 52.81], [-7.48, 0.0, 51.79], [-2.49, 4.32, 49.99], [-7.48, 0.0, 49.02], [-1.24, 6.49, 48.09], [-7.48, 0.0, 46.25], [-1.24, 6.49, 45.3], [-2.49, 4.33, 44.35], [-1.24, 6.49, 42.52], [-2.49, 4.33, 41.57], [-7.48, 0.0, 40.62], [-2.49, 4.33, 38.78], [-7.48, 0.0, 37.84], [-1.24, 6.49, 36.89], [-7.48, 0.0, 35.05], [-1.19, 6.46, 34.12], [-2.49, 4.32, 33.1], [-1.17, 6.35, 31.37], [-2.48, 4.32, 30.29], [-0.19, 5.58, 28.74], [-1.24, 2.16, 53.61], [-2.49, 0.0, 52.81], [-7.48, 4.32, 51.79], [-2.49, 0.0, 49.99], [-7.48, 4.33, 49.02], [-1.24, 2.16, 48.09], [-7.48, 4.33, 46.25], [-1.24, 2.16, 45.3], [-2.49, 0.0, 44.35], [-1.24, 2.16, 42.52], [-2.49, 0.0, 41.57], [-7.48, 4.33, 40.62], [-2.49, 0.0, 38.78], [-7.48, 4.33, 37.84], [-1.24, 2.16, 36.89], [-7.48, 4.33, 35.05], [-1.29, 2.13, 34.12], [-2.51, -0.1, 33.16], [-1.4, 2.16, 31.36], [-2.47, -0.23, 30.47], [-7.48, 4.33, 29.29]], "relaxed_positions_A": [[-4.99, 0.0, 6.87], [-1.67, 2.76, 7.0], [-4.05, 1.5, 7.0], [-1.77, 0.06, 7.0], [-4.99, 2.88, 7.88], [-2.5, 1.44, 8.24], [-5.77, 1.54, 9.23], [-3.45, 2.88, 9.23], [-5.76, 4.22, 9.23], [-2.5, 4.32, 10.1], [-4.99, 2.88, 10.64], [-4.23, 1.33, 11.48], [-1.53, 0.0, 11.48], [-6.72, 3.0, 11.48], [-2.5, 1.44, 12.31], [-4.99, 0.0, 12.93], [-3.26, 0.11, 13.76], [-0.96, 1.44, 13.76], [-3.26, 2.77, 13.76], [-4.99, 2.88, 14.6], [-2.5, 1.44, 15.21], [-4.23, 4.21, 16.04], [-6.53, 2.88, 16.04], [-4.23, 1.55, 16.04], [-2.5, 4.32, 16.88], [-4.99, 2.88, 17.49], [-3.26, 3.0, 18.33], [-3.46, 0.0, 18.33], [-5.76, 1.33, 18.33], [-2.5, 1.44, 19.16], [-4.99, 0.0, 19.77], [-1.73, 2.77, 20.61], [-4.03, 1.44, 20.61], [-1.73, 0.11, 20.61], [-4.99, 2.88, 21.45], [-2.5, 1.44, 22.06], [-5.76, 1.55, 22.89], [-3.46, 2.88, 22.89], [-5.76, 4.21, 22.89], [-2.5, 4.32, 23.74], [-4.99, 2.88, 24.36], [-4.23, 1.33, 25.17], [-1.55, -0.03, 25.15], [-6.72, 2.98, 25.21], [-2.44, 1.43, 26.09], [-4.97, 0.05, 26.54], [-3.32, 0.25, 27.49], [-0.94, 1.41, 27.81], [-3.42, 2.9, 27.54], [-5.18, 2.84, 28.2], [-7.49, -4.32, 6.87], [-4.16, -1.56, 7.0], [-6.55, -2.82, 7.0], [-4.26, 4.39, 7.0], [-7.49, -1.44, 7.88], [-4.99, -2.88, 8.24], [-0.77, 1.54, 9.23], [-5.94, -1.44, 9.23], [-0.77, 4.22, 9.23], [-4.99, -0.0, 10.1], [-0.0, 2.88, 10.64], [-6.72, -3.0, 11.48], [-4.03, 4.32, 11.48], [-1.73, 3.0, 11.48], [-4.99, -2.88, 12.31], [-7.49, -4.32, 12.93], [-5.76, 4.44, 13.76], [-3.46, 5.76, 13.76], [-5.76, -1.55, 13.76], [0.0, 2.88, 14.6], [-4.99, -2.88, 15.21], [-6.72, -0.11, 16.04], [-1.53, 2.88, 16.04], [-6.72, -2.77, 16.04], [-4.99, 0.0, 16.88], [-7.49, -1.44, 17.49], [-5.76, -1.33, 18.33], [-5.95, 4.32, 18.33], [-0.77, 1.33, 18.33], [-4.99, -2.88, 19.16], [-7.49, -4.32, 19.77], [-4.23, -1.55, 20.61], [-6.53, -2.88, 20.61], [-4.23, 4.44, 20.61], [0.0, 2.88, 21.45], [-4.99, -2.88, 22.06], [-0.77, 1.55, 22.89], [-5.95, -1.44, 22.89], [-0.77, 4.21, 22.89], [-4.99, 0.01, 23.7], [-0.02, 2.87, 24.33], [-6.74, -2.98, 25.22], [-4.06, 4.35, 25.23], [-1.73, 2.99, 25.23], [-4.99, -2.83, 26.03], [-7.6, 4.39, 26.52], [-5.92, 4.5, 27.75], [-3.36, 5.86, 27.52], [-5.67, -1.51, 27.46], [-7.36, -1.43, 28.23], [-2.5, 4.32, 6.87], [-6.66, 2.76, 7.0], [-1.56, 5.82, 7.0], [-6.76, 0.06, 7.0], [-2.5, 7.21, 7.88], [-0.0, 5.76, 8.24], [-3.27, 5.87, 9.23], [-0.95, 7.2, 9.23], [-3.27, -0.1, 9.23], [-0.0, 8.65, 10.1], [-2.5, -1.44, 10.64], [-1.73, 5.65, 11.48], [-6.53, 0.0, 11.48], [-4.23, -1.33, 11.48], [0.0, 5.76, 12.31], [-2.5, 4.32, 12.93], [-0.77, 4.44, 13.76], [-5.95, 1.44, 13.76], [-0.77, 7.09, 13.76], [-2.5, -1.44, 14.6], [-7.49, 1.44, 15.21], [-1.73, -0.11, 16.04], [-4.03, -1.44, 16.04], [-1.73, 5.88, 16.04], [0.0, 0.0, 16.88], [-2.5, -1.44, 17.49], [-0.77, 7.32, 18.33], [-0.96, 4.32, 18.33], [-3.26, 5.65, 18.33], [0.0, 5.76, 19.16], [-2.5, 4.32, 19.77], [-6.72, 2.77, 20.61], [-1.53, 5.76, 20.61], [-6.72, 0.11, 20.61], [-2.5, -1.44, 21.45], [-7.49, 1.44, 22.06], [-3.26, 5.88, 22.89], [-0.96, 7.21, 22.89], [-3.26, -0.11, 22.89], [0.0, -0.01, 23.71], [-2.5, 7.19, 24.32], [-1.73, 5.66, 25.22], [-6.53, -0.01, 25.14], [-4.22, -1.33, 25.16], [-7.46, 1.4, 25.98], [-2.53, 4.34, 26.65], [-0.77, 4.37, 27.47], [-6.04, 1.38, 27.45], [-0.73, 7.29, 27.79], [-2.54, -1.25, 28.26], [-4.95, 4.32, 53.81], [-6.19, 2.15, 53.01], [-3.7, 2.15, 51.99], [-6.2, 2.15, 50.19], [-3.7, 2.15, 49.22], [-4.95, 4.32, 48.29], [-3.7, 2.15, 46.45], [-4.95, 4.32, 45.5], [-6.2, 2.15, 44.55], [-4.95, 4.32, 42.72], [-6.2, 2.15, 41.77], [-3.7, 2.15, 40.82], [-6.2, 2.15, 38.98], [-3.7, 2.15, 38.04], [-4.95, 4.32, 37.09], [-3.7, 2.15, 35.25], [-4.94, 4.38, 34.3], [-6.09, 2.22, 33.31], [-4.82, 4.51, 31.52], [-5.97, 2.41, 30.57], [-2.65, 1.72, 28.89], [-4.95, -0.01, 53.81], [-6.19, -2.17, 53.01], [-3.7, 6.48, 51.99], [-6.2, -2.17, 50.19], [-3.7, 6.48, 49.22], [-4.95, -0.01, 48.29], [-3.7, 6.48, 46.45], [-4.95, -0.01, 45.5], [-6.2, -2.17, 44.55], [-4.95, -0.01, 42.72], [-6.2, -2.17, 41.77], [-3.7, 6.48, 40.82], [-6.2, -2.17, 38.98], [-3.7, 6.48, 38.04], [-4.95, -0.01, 37.09], [-3.7, 6.48, 35.25], [-4.96, 0.0, 34.29], [-6.28, -2.09, 33.32], [-5.01, 0.04, 31.24], [-6.54, -1.99, 30.61], [-4.82, 5.81, 28.81], [-1.2, 6.48, 53.81], [-2.45, 4.31, 53.01], [-7.44, -0.01, 51.99], [-2.45, 4.32, 50.19], [-7.44, -0.01, 49.22], [-1.2, 6.48, 48.29], [-7.45, -0.01, 46.45], [-1.2, 6.48, 45.5], [-2.45, 4.32, 44.55], [-1.2, 6.48, 42.72], [-2.45, 4.32, 41.77], [-7.44, -0.01, 40.82], [-2.45, 4.32, 38.98], [-7.44, -0.01, 38.04], [-1.2, 6.48, 37.09], [-7.45, -0.01, 35.25], [-1.15, 6.46, 34.33], [-2.4, 4.32, 33.31], [-1.07, 6.36, 31.55], [-2.29, 4.29, 30.44], [-0.15, 5.63, 28.83], [-1.2, 2.15, 53.81], [-2.45, -0.01, 53.01], [-7.44, 4.31, 51.99], [-2.45, -0.01, 50.19], [-7.44, 4.32, 49.22], [-1.2, 2.15, 48.29], [-7.45, 4.32, 46.45], [-1.2, 2.15, 45.5], [-2.45, -0.01, 44.55], [-1.2, 2.15, 42.72], [-2.45, -0.01, 41.77], [-7.44, 4.32, 40.82], [-2.45, -0.01, 38.98], [-7.44, 4.32, 38.04], [-1.2, 2.15, 37.09], [-7.45, 4.32, 35.25], [-1.25, 2.11, 34.33], [-2.5, -0.14, 33.34], [-1.46, 2.02, 31.59], [-2.48, -0.32, 30.6], [-7.51, 4.39, 29.25]], "largest_force_eV_per_A": 0.045}, "notes_on_the_results": {"warnings": ["The slab of Fe₂O₃ carries a field, by which its levels are put 0.28 eV lower at the interface than in its middle. The values are less sure for that.", "In r²SCAN's narrower gaps the two crystals' bands overlap, so charge that passes between them may make the offsets too small.", "The joined cell has rearranged, moving an atom of Mg in Mg₂Ge by 1.5 Å, and another search could end elsewhere."]}, "run_times": ["structure search with the learned potential PET-MAD and D3 (234 atoms): 1,086 s on 16 vCPUs (AMD EPYC).", "r²SCAN+rVV10 potentials and edges of a bulk crystal in our DFT code, 2 runs (3 to 10 atoms): 4 to 8 s each on 16 vCPUs (AMD EPYC).", "HSE06 band edges of a bulk crystal in our DFT code, 2 runs (3 to 10 atoms): 9 to 16 s each on 16 vCPUs (AMD EPYC).", "r²SCAN+rVV10 relaxation of a slab in our DFT code, 4 runs (84 to 234 atoms): 80 to 4,042 s each on 16 vCPUs (AMD EPYC, Intel Xeon).", "r²SCAN+rVV10 single point of a slab in our DFT code, 3 runs (84 to 234 atoms): 81 to 505 s each on 16 vCPUs (AMD EPYC, Intel Xeon)."]}